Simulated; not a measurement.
{"reaction": "CuI + BH3 → CuH + BH2I", "what": "Exchange of ligands in the gas: I on Cu changes places with H on the B of BH3.", "about": "One reaction of two uncharged molecules in the gas. The first is a precursor for atomic layer or chemical vapour deposition, a fragment of one or the product of its earlier exchanges, and the other a co-reactant, etchant, by-product or radical that it may meet. Such reactions run where doses overlap, and are only analogues of those on a surface. The reaction was listed by rule, so the same pair may react faster in another way, and its molecules may never have been made. Each is taken as a monomer, though some, such as BH3 and many of Al's, dimerise. Formulas show which atoms are joined, and no multiple bonds.", "method": {"program": "PySCF 2.15.1, in Gaussian basis sets with density fitting. Elements beyond Kr have scalar-relativistic core potentials, and lighter ones no relativity.", "search": "The learned potential OrbMol-v2 searched each molecule's shapes, conformers and spins. It sought the path from random guesses with the bonds half made, and by drawing the free molecules together, and followed each saddle down on both sides. Isomers of one complex are taken to interconvert freely.", "structures": "The lowest few forms of each molecule and the lowest path's saddles were relaxed in ωB97X-D3(BJ), in def2-TZVP with def2-SVP on C and H. So were that path's intermediates, and the reactants' complex and the deepest one where the potential binds them by over 34 kJ/mol, in one whole spin. That functional also gave the harmonic vibrations (by finite differences), the dipoles, the Mayer bond orders and the Hirshfeld charges, whose free atoms are spherical, spin-restricted Hartree–Fock ones.", "energies": "Single points on those structures in def2-TZVPD, with no counterpoise correction. ωB97M-V is the main method, and each molecule has the spin that is lowest in it. Open shells are unrestricted, and so is a singlet saddle, pair's complex or molecule with a partly filled d shell, where ωB97X-D3(BJ) finds that lower. Those states were tested for stability only in that functional, from which the others start. The d⁰ molecules of Cr, Ru and Os were tested too, unless a doubt says otherwise, but are taken as open shells only where all four functionals prefer that by 8 kJ/mol or more, since exact exchange favours it. Other singlet molecules are restricted and untested. r²SCAN has no exact exchange, and usually puts barriers too low. Spin–orbit coupling is left out, but for the levels of free O, OH and halogen atoms, which are from separate first-order PBE0 runs in our DFT code.", "CCSD(T)": "On restricted Hartree–Fock orbitals with a frozen core, in def2-TZVPP, plus MP2's change on going to def2-QZVPP. It isn't extrapolated to a complete basis. Transition metals' outer s and p shells, and the d shells of Ga to Br and In to I, are correlated in these valence bases with no counterpoise correction, which overbinds their saddles and complexes (by up to 26 kJ/mol, or 39%, in a few tests in MP2).", "thermal_terms": "Ideal gases at 1 bar, of rigid rotors with unscaled harmonic vibrations, each in one conformer. The entropy of modes under about 100 cm⁻¹ is damped by Grimme's formula. All the methods share these terms.", "rates": "Transition-state theory from the free reactants over each saddle, with Eckart's tunnelling. That is in series with their meeting, as hard spheres 5 Å across, and with the products' parting, by detailed balance with such a meeting (or for a single product, with its falling apart at kT/h). They're forward rates, in the limit of high pressure, with any complex in a steady state. An error of 10 kJ/mol changes one eightfold at 300 °C. The shared entropies' error can be tenfold too, and isn't in the spread."}, "known_errors": ["Against measurements on small molecules, ωB97M-V missed three of our five marks. Its reaction enthalpies are off by 7 kJ/mol on average (8%) in 27 cases with no transition metal, which passed, and by 20 (24%) in 14 with one, which missed. Its 16 rates of abstraction are off threefold on average, which passed. Its 12 other rates are off twentyfold, and their changes between like cases by 106%, which missed. The worst are its only two of transition metals: Ti(NMe2)4 with NH3 is ten million times too slow, for no known reason, and Fe(CO)4 with H2, which changes spin, 20,000 times too fast. Its 20 activation energies are off by 7 kJ/mol (42%), which missed. In that order CCSD(T), which lacks that Ti case, is off by 6%, 16%, elevenfold, eightfold and 21%. Four more cases have no calculated rate. Nearly all the rates are of silanes and germanes, and none is of Mo, W, Ru, Rh or Ir, nor of an exchange between centres, a silylation, an addition to an oxo or a transfer of O.", "In 47 random cases with a rate, most of them small, a separate search from other random starts gave one over ten times higher in 1 (2%), by 300,000 times, and over ten times lower in 2.", "DFT refines only the potential's lowest saddle for a stage, unless that fails. "], "molecules": {"CuI": {"spin": "singlet", "reacting_bonds": ["Cu–I 2.37 Å, order 1.04"], "charges_e": ["Cu +0.36"], "dipole_D": 5.15, "symmetry_number": 1}, "BH3": {"spin": "singlet", "reacting_bonds": ["B–H 1.20 Å, order 0.98"], "charges_e": ["B +0.18"], "dipole_D": 0.0, "symmetry_number": 6}, "CuH": {"spin": "singlet", "reacting_bonds": ["Cu–H 1.49 Å, order 1.02"], "charges_e": ["Cu +0.20"], "dipole_D": 3.02, "symmetry_number": 1}, "BH2I": {"spin": "singlet", "reacting_bonds": ["B–I 2.10 Å, order 1.36"], "charges_e": ["B +0.12"], "dipole_D": 0.52, "symmetry_number": 2}}, "reaction_enthalpy_at_298_K_kJ_mol": {"ωB97M-V": 91.2, "PW6B95-D3(BJ)": 89.2, "PBE0-D3(BJ)": 84.7, "r²SCAN-D4": 75.2, "CCSD(T)": 85.8, "range": "16.0 kJ/mol, 19% of their mean size", "signs": "agree"}, "of_which_zero_point_kJ_mol": -6.0, "reaction_entropy_at_298_K_J_mol_K": 6.2, "ωB97M-V_reaction_free_energy_at_1_bar_kJ_mol": {"100 °C": 88.8, "200 °C": 88.2, "300 °C": 87.4, "400 °C": 86.6}, "paths": [{"whole_spin": "singlet", "tries": 64, "path": "The lowest found. A lower one may exist.", "stages": [{"no_saddle_in_DFT": "On the potential the free products can fall together into the reactants' complex with no barrier. ωB97X-D3(BJ) single points at 26 places on that approach, from +1 to -214 kJ/mol over those molecules in their lowest spins, rise by 7 kJ/mol, so there may be a barrier of up to about that, but a search from their top found no saddle of this reaction."}], "lowest_complexes_found": [{"what": "an intermediate with both the old and the new bonds, off the path that was found", "enthalpy_over_the_free_reactants_at_298_K_kJ_mol": {"ωB97M-V": -85.7, "PW6B95-D3(BJ)": -92.9, "PBE0-D3(BJ)": -100.8, "r²SCAN-D4": -109.1, "range": "23.4 kJ/mol, 24% of their mean size", "signs": "agree"}, "entropy_at_298_K_J_mol_K": -121.1, "parting": ["Cu–I 2.43 Å, order 0.74", "B–H 1.30 Å, order 0.62"], "forming": ["Cu–H 1.67 Å, order 0.36", "B–I 2.50 Å, order 0.59"], "other_bonds_between_the_two": ["Cu–B 2.19 Å, order 0.35"], "charge_on_the_first_reactants_atoms_e": 0.29}]}], "rates": {"no_saddle": "The methods enter only by the reaction's free energy, so their agreement says nothing of the rate's error.", "°C": [100, 200, 300, 400], "log10_rate_constant_cm3_per_molecule_and_s": {"ωB97M-V": [-21.9, -19.2, -17.4, -16.1], "PW6B95-D3(BJ)": [-21.6, -18.9, -17.2, -15.9], "PBE0-D3(BJ)": [-21.0, -18.4, -16.8, -15.6], "r²SCAN-D4": [-19.7, -17.4, -15.9, -14.8], "CCSD(T)": [-21.2, -18.6, -16.9, -15.7], "range": [2.2, 1.8, 1.5, 1.3]}, "ωB97M-V_log10_chance_per_collision": [-12.7, -10.0, -8.2, -7.0], "ωB97M-V_limited_at_300_°C_by": "the products' parting, so this is only a ceiling, and the need to line up can make the real rate far lower"}, "doubts": ["Some of these results are doubtful; see the notes after them."], "notes_on_the_results": {"doubts": ["A stage of the singlet path has no saddle in DFT, and its rate takes that stage to be no bottleneck."]}, "run_times": ["search over shapes, conformers and spins, with the learned potential OrbMol-v2, 4 runs (2 to 4 atoms): 10 to 12 s each on 4 vCPUs (AMD EPYC).", "ωB97X-D3(BJ) relaxations and vibrations, and single points in four functionals, in PySCF, 2 runs (2 atoms): 14 to 67 s each on 16 vCPUs (AMD EPYC).", "ωB97X-D3(BJ) relaxations and vibrations, and single points in four functionals, in PySCF, 2 runs (4 atoms): 14 to 46 s each on 4 vCPUs (AMD EPYC).", "search for a reaction's path, with the learned potential OrbMol-v2 (6 atoms): 109 s on 16 vCPUs (AMD EPYC).", "ωB97X-D3(BJ) single points along a path, and a saddle search from its top, in PySCF (6 atoms): 895 s on 4 vCPUs (AMD EPYC).", "ωB97X-D3(BJ) relaxation of a complex, its vibrations, and single points in four functionals, in PySCF (6 atoms): 221 s on 4 vCPUs (AMD EPYC).", "CCSD(T) in a triple-zeta basis, and MP2 in that and a quadruple-zeta one, in PySCF, 4 runs (2 to 4 atoms): 5 to 81 s each on 4 vCPUs (AMD EPYC)."]}